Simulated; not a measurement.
{"series": "Pairs of F on a site of O with a defect on a site of Si in zircon-type ZrSiO4, at the charge 0", "what_changes": "the partner", "about": "These values are gathered from the members' own records, and the series may have further members that aren't given here. A pair of members is compared in the methods that have both. The methods disagree on it if two put it in opposite orders, each by more than any stated margin, and it's otherwise too close to tell if one is within that margin. Signs are counted likewise. A percentage is null where the mean size is within the margin. Agreement between methods doesn't show that they're right.", "quantities": [{"quantity": "the relaxation volume, in Å³", "methods_and_checks": ["Plane-wave PAW DFT, from supercells' stresses, with each method on its own lattice. Against measurements, and as a share of their mean size, HSE06 missed the volumes of 12 dopants in Si, Ge, GaAs and diamond by 20% on average, the pressure shifts of 16 levels in Si, Ge, GaAs and InP by 19%, and the traceless dipoles of 6 defects in Si and diamond by 26%, with every clear sign right. Most of those levels' shifts are largely the band's own. No other host was checked, and so no oxide or nitride."], "members": [{"member": "Al on a site of Si", "HSE06": 4.3, "DD-r²SCAN": 4.1, "r²SCAN": 4.2, "HSEsol": 4.1}, {"member": "P on a site of Si", "HSE06": 2.3, "DD-r²SCAN": 2.1, "r²SCAN": 2.2}, {"member": "a vacancy of Si", "HSE06": 3.5, "DD-r²SCAN": 2.7, "r²SCAN": 2.7}], "agreement": {"margin": 0.7, "all methods": {"on_each_member's_sign": {"agree": 3, "disagree": 0}, "on_each_pair's_order": {"agree": 2, "disagree": 0, "too_close_to_tell": 1}}, "DD-r²SCAN against HSE06": {"on_each_member's_sign": {"agree": 3, "disagree": 0}, "on_each_pair's_order": {"agree": 2, "disagree": 0, "too_close_to_tell": 1}, "mean_difference": -0.4, "mean_absolute_difference_as_percent_of_the_mean_size": 11.9, "mean_absolute_difference_in_changes_between_members_as_percent_of_their_mean_size": 30.0}, "r²SCAN against HSE06": {"on_each_member's_sign": {"agree": 3, "disagree": 0}, "on_each_pair's_order": {"agree": 2, "disagree": 0, "too_close_to_tell": 1}, "mean_difference": -0.333, "mean_absolute_difference_as_percent_of_the_mean_size": 9.9, "mean_absolute_difference_in_changes_between_members_as_percent_of_their_mean_size": 35.0}}}]}